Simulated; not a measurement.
{"series": "C at the grain boundaries of Rh (fcc)", "what_changes": "the boundary", "about": "These values are gathered from the members' own records, and the series may have further members that aren't given here. A pair of members is compared in the methods that have both. The methods disagree on it if two put it in opposite orders, each by more than any stated margin, and it's otherwise too close to tell if one is within that margin. Signs are counted likewise. A percentage is null where the mean size is within the margin. Agreement between methods doesn't show that they're right.", "quantities": [{"quantity": "segregation energy, in eV: the guest's lowest form at the boundary less its lowest in the bulk, so negative where it's bound", "methods_and_checks": ["r²SCAN relaxations, from a learned potential's search, with the other methods as single points on those structures, scaled to their own lattices. They're at 0 K, with one guest in a small periodic cell. In our tests on 14 cases in metals, twice the area moved the lowest segregation energy by 0.04 eV on average (6% of the mean size, and at most 0.20 eV), and the change in the work of separation by 0.05 eV on average (5% of the mean size, and at most 0.39 eV). Harder searches on other potentials found a form over 0.05 eV lower, in the bulk or at the boundary, in none of 40 random cases, and on the faces in 1 of 40. This sort missed its lab check, of segregation energies in metals. Differences between guests' enthalpies in one metal were off by 0.43 eV, or 139% of their measured size. The median of three of our higher-energy boundaries stood for a polycrystal. Ours is the lowest site's energy at 0 K, while a measurement is made hot, and averages over many sites."], "members": [{"member": "Σ3 (111)[1-10] symmetric tilt boundary", "r²SCAN": 0.0, "PBEsol": 0.0, "RPBE": 0.0}, {"member": "Σ11 (113)[1-10] symmetric tilt boundary", "r²SCAN": -0.3, "PBEsol": -0.42, "RPBE": -0.23}, {"member": "Σ3 (112)[1-10] symmetric tilt boundary", "r²SCAN": -0.46, "PBEsol": -0.55, "RPBE": -0.34}, {"member": "Σ9 (221)[1-10] symmetric tilt boundary", "r²SCAN": -0.65, "PBEsol": -0.65, "RPBE": -0.5}, {"member": "Σ5 (001) twist boundary", "r²SCAN": -0.58, "PBEsol": -0.63, "RPBE": -0.46}, {"member": "Σ9 (114)[1-10] symmetric tilt boundary", "r²SCAN": -0.56, "PBEsol": -0.55, "RPBE": -0.45}, {"member": "Σ7 (321)[-111] symmetric tilt boundary", "r²SCAN": -0.45, "PBEsol": -0.41, "RPBE": -0.36}, {"member": "Σ5 (210)[001] symmetric tilt boundary", "r²SCAN": -1.05, "PBEsol": -1.09, "RPBE": -0.89}, {"member": "Σ5 (310)[001] symmetric tilt boundary", "r²SCAN": -0.87, "PBEsol": -0.82, "RPBE": -0.71}], "agreement": {"margin": 0.05, "all methods": {"on_each_member's_sign": {"agree": 8, "disagree": 0, "too_close_to_tell": 1}, "on_each_pair's_order": {"agree": 30, "disagree": 0, "too_close_to_tell": 6}}, "PBEsol against r²SCAN": {"on_each_member's_sign": {"agree": 8, "disagree": 0, "too_close_to_tell": 1}, "on_each_pair's_order": {"agree": 31, "disagree": 0, "too_close_to_tell": 5}, "mean_difference": -0.0222, "mean_absolute_difference_as_percent_of_the_mean_size": 8.1, "mean_absolute_difference_in_changes_between_members_as_percent_of_their_mean_size": 19.1}, "RPBE against r²SCAN": {"on_each_member's_sign": {"agree": 8, "disagree": 0, "too_close_to_tell": 1}, "on_each_pair's_order": {"agree": 32, "disagree": 0, "too_close_to_tell": 4}, "mean_difference": 0.109, "mean_absolute_difference_as_percent_of_the_mean_size": 19.9, "mean_absolute_difference_in_changes_between_members_as_percent_of_their_mean_size": 16.2}}}, {"quantity": "change in the ideal work of separation, in eV for each guest, when the boundary is parted into two free faces, with the guest in its lowest form on or just under either face", "methods_and_checks": ["r²SCAN relaxations, from a learned potential's search, with the other methods as single points on those structures, scaled to their own lattices. They're at 0 K, with one guest in a small periodic cell. In our tests on 14 cases in metals, twice the area moved the lowest segregation energy by 0.04 eV on average (6% of the mean size, and at most 0.20 eV), and the change in the work of separation by 0.05 eV on average (5% of the mean size, and at most 0.39 eV). Harder searches on other potentials found a form over 0.05 eV lower, in the bulk or at the boundary, in none of 40 random cases, and on the faces in 1 of 40. This sort passed its lab check, of the sign of a guest's effect on cohesion in metals. Most of those measurements are loose, and the size of the change is unchecked."], "members": [{"member": "Σ3 (111)[1-10] symmetric tilt boundary", "note": "In r²SCAN, on the faces, the cell without the guest is magnetic, which may be an artefact.", "r²SCAN": -0.75, "PBEsol": -0.65, "RPBE": -0.63}, {"member": "Σ11 (113)[1-10] symmetric tilt boundary", "r²SCAN": -0.82, "PBEsol": -0.73, "RPBE": -0.75}, {"member": "Σ3 (112)[1-10] symmetric tilt boundary", "r²SCAN": -0.7, "PBEsol": -0.62, "RPBE": -0.67}, {"member": "Σ9 (221)[1-10] symmetric tilt boundary", "note": "In r²SCAN, on the faces, the cell without the guest is magnetic, which may be an artefact.", "r²SCAN": -0.31, "PBEsol": -0.28, "RPBE": -0.32}, {"member": "Σ5 (001) twist boundary", "r²SCAN": -1.03, "PBEsol": -0.97, "RPBE": -0.93}, {"member": "Σ9 (114)[1-10] symmetric tilt boundary", "note": "In r²SCAN, on the faces, the cell without the guest is magnetic, which may be an artefact. So its faces are metastable, and the value of a guest that disturbs them is unsure by up to about 0.5 eV.", "r²SCAN": -0.83, "PBEsol": -0.84, "RPBE": -0.75}, {"member": "Σ7 (321)[-111] symmetric tilt boundary", "note": "In r²SCAN, on the faces, the cell without the guest is magnetic, which may be an artefact.", "r²SCAN": -0.67, "PBEsol": -0.69, "RPBE": -0.62}, {"member": "Σ5 (210)[001] symmetric tilt boundary", "note": "In r²SCAN, on the faces, the cell without the guest is magnetic, which may be an artefact.", "r²SCAN": -0.27, "PBEsol": -0.22, "RPBE": -0.27}, {"member": "Σ5 (310)[001] symmetric tilt boundary", "r²SCAN": -0.54, "PBEsol": -0.59, "RPBE": -0.52}], "agreement": {"margin": 0.05, "all methods": {"on_each_member's_sign": {"agree": 9, "disagree": 0}, "on_each_pair's_order": {"agree": 29, "disagree": 0, "too_close_to_tell": 7}}, "PBEsol against r²SCAN": {"on_each_member's_sign": {"agree": 9, "disagree": 0}, "on_each_pair's_order": {"agree": 29, "disagree": 0, "too_close_to_tell": 7}, "mean_difference": 0.0367, "mean_absolute_difference_as_percent_of_the_mean_size": 8.3, "mean_absolute_difference_in_changes_between_members_as_percent_of_their_mean_size": 21.8}, "RPBE against r²SCAN": {"on_each_member's_sign": {"agree": 9, "disagree": 0}, "on_each_pair's_order": {"agree": 31, "disagree": 0, "too_close_to_tell": 5}, "mean_difference": 0.0511, "mean_absolute_difference_as_percent_of_the_mean_size": 8.1, "mean_absolute_difference_in_changes_between_members_as_percent_of_their_mean_size": 18.7}}}]}